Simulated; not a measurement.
{"material": "Pnma Sb₂S₃(100) on Pna2₁ ZnGeN₂(010)", "family": "junctions of semiconductors and insulators", "design": {"substrate": "ZnGeN2", "film": "Sb2S3", "fit": 1}, "method": "One abrupt interface between two stoichiometric slabs in vacuum, at 0 K, with the film strained to the substrate. Indices are on the axes of each space group's standard setting. Each crystal was relaxed beforehand in r²SCAN+rVV10 in VASP. The learned potential PET-MAD ranked its faces and endings, and with D3 chose the arrangement, and but for magnetic metals and some other magnets set the film's thinning and inner displacements and each slab's far face, which DFT holds as they are. r²SCAN+rVV10 in our DFT code (PAW, 480 eV, dipole correction) relaxed up to 6 Å on each side of the interface, and the same atoms of each slab alone, for up to three pairs of endings. The values are those of the pair with the highest work of separation less the cost of its two cuts, which is the potential's less what the bare slabs gain in DFT. Band edges are those of the unstrained bulk crystals in HSE06, plus any spin–orbit shift from r²SCAN in VASP, lined up by the atoms' potentials in each slab's middle, and followed to the interface along any field there.", "check_against_measurements": {"summary": "The valence offsets were compared with published measurements on 103 pairs, whatever face was measured, and the conduction offsets on 40, many of them derived from measured gaps. They were 0.91 and 0.93 eV off (root mean square). Half of the valence offsets were within 0.38 eV, but 19 missed by over 1 eV, and the worst by 3.9 eV. Sorted afterwards, those with a face that is said to be made neutral by a partly filled plane, or with a warning of a field, did no better than predicting no change, and those with a gap of over 6 eV were about 1.2 eV off. The work and the dipole are unchecked. About a fifth of the library was added after this comparison: most of its magnets, ordered alloys and semimetals, every crystal of over 24 atoms, and those with Pr, Nd or a noble gas.", "properties": {"valence offset": {"bar": "missed, with a mean error in a change of 0.92 eV, against a bar of 0.35 and 1.76 for predicting no change", "least_change_taken_as_resolved": "0.95 eV"}, "conduction offset": {"bar": "missed, with a mean error in a change of 0.70 eV, against a bar of 0.35 and 1.42 for predicting no change", "least_change_taken_as_resolved": "0.95 eV"}}}, "warnings": ["Nothing tests how far the two crystals would react in time, or whether this interface could be grown. Other faces, endings or oxygen contents can give very different values."], "substrate": {"formula": "ZnGeN2", "space_group": "Pna2_1", "lattice_lengths_A": [5.439, 6.42, 5.182], "face": "(010)", "cells_in_the_ending": 1, "outer_planes_before_relaxing": "ZnGeN₂, ZnGeN₂ at 1.7 Å", "on_the_relaxed_bare_face": "each element's outermost atom lies at a depth of 0.0 Å for N, 0.3 Å for Zn and 0.4 Å for Ge", "hse06_gap_eV": 3.26, "r2scan_rvv10_gap_without_spin_orbit_coupling_eV": 2.27, "spin_orbit_coupling_included": true, "bare_ionisation_energy_eV": 6.96, "bare_electron_affinity_eV": 3.7}, "film": {"formula": "Sb2S3", "space_group": "Pnma", "lattice_lengths_A": [11.443, 3.839, 11.22], "face": "(100)", "cells_in_the_ending": 1, "outer_planes_before_relaxing": "S, SbS at 0.8 Å, SbS at 1.9 Å, SbS at 2.8 Å", "on_the_relaxed_bare_face": "each element's outermost atom lies at a depth of 0.0 Å for S and 0.7 Å for Sb", "note": "The lattice lengths are the unstrained crystal's, and the bare levels the strained film's.", "hse06_gap_eV": 1.78, "r2scan_rvv10_gap_without_spin_orbit_coupling_eV": 1.47, "spin_orbit_coupling_included": true, "bare_ionisation_energy_eV": 5.77, "bare_electron_affinity_eV": 3.99}, "fit": "2 cells of Sb₂S₃(100) on 3 of ZnGeN₂(010), with [010] along [101], in 84.6 Å² and 224 atoms; the film is strained by +1.8% and −3.6% in the plane and +1.7% along its normal", "values": {"valence_offset_eV": 1.05, "conduction_offset_eV": -0.43, "work_of_separation_J_per_m2": 0.55, "shortest_distance_across_A": 2.22, "interface_dipole_eV": -0.14, "alignment": "straddling (type I), with the lower conduction edge in Sb₂S₃ and the higher valence edge in Sb₂S₃"}, "standard_errors": {}, "definitions": {"valence_offset_eV": "The film's valence edge less the substrate's.", "conduction_offset_eV": "The film's conduction edge less the substrate's.", "work_of_separation_J_per_m2": "The energy to part the interface into two relaxed slabs, with the film still strained.", "shortest_distance_across_A": "The shortest distance between an atom of the substrate and one of the film.", "interface_dipole_eV": "How far joining raises the film's levels against the substrate's, from where a common vacuum level puts them."}, "search": ["the learned potential PET-MAD, with D3's dispersion, relaxed 32 placings of 2 pairs of endings, and has a work of separation of 0.58 J/m² for this one", "ZnGeN₂ ends, before relaxing and in one cell of its face, in ZnGeN₂, ZnGeN₂ at 1.7 Å", "Sb₂S₃ ends, before relaxing and in one cell of its face, in S, SbS at 0.8 Å, SbS at 1.9 Å, SbS at 2.8 Å"], "other_endings": ["in the same DFT with ZnGeN₂ ending in another arrangement of the same planes, which ranks 0.04 J/m² behind: valence offset +1.00 eV, conduction offset −0.48 eV, dipole −0.15 eV and work of separation 0.56 J/m², with a bare ionisation energy of 6.92 eV for ZnGeN₂ and Sb–N nearest across (its joined cell's furthest atom, of Sb, moved 0.71 Å)"], "bonding": "shortest distance across 2.22 Å (Sb–N, the film's atom first); contacts within 1.17 times their covalent radii and 0.7 Å of both atoms' shortest: Sb–N 1.2 per nm² at 2.22 Å, S–Ge 1.2 per nm² at 2.32 Å, S–Zn 1.2 per nm² at 2.36 Å", "structure": {"cell_A": [[5.182, 5.439, 0.0], [-10.364, 5.439, 0.0], [0.0, 0.0, 56.0]], "symbols": "N Ge Zn N N Zn Ge N N Ge Zn N N Zn Ge N N Ge Zn N N Zn Ge N N Ge Zn N N Zn Ge N N Ge Zn N N Zn Ge N N Ge Zn N N Zn Ge N N Ge Zn N N Zn Ge N N Ge Zn N N Zn Ge N N Ge Zn N N Zn Ge N N Ge Zn N N Zn Ge N N Ge Zn N N Zn Ge N N Ge Zn N N Zn Ge N N Ge Zn N N Zn Ge N N Ge Zn N N Zn Ge N N Ge Zn N N Zn Ge N N Ge Zn N N Zn Ge N N Ge Zn N N Zn Ge N N Ge Zn N N Zn Ge N S Sb S S Sb Sb S S Sb S S Sb S S Sb Sb S S Sb S S Sb S S Sb Sb S S Sb S S Sb S S Sb Sb S S Sb S S Sb S S Sb Sb S S Sb S S Sb S S Sb Sb S S Sb S S Sb S S Sb Sb S S Sb S S Sb S S Sb Sb S S Sb S", "substrate_atoms": 144, "positions_from_the_learned_potential_A": [[-2.02, 7.71, 6.88], [-2.68, 6.15, 7.33], [-5.33, 7.59, 7.19], [-4.43, 5.84, 7.17], [-7.03, 5.06, 8.54], [-2.6, 8.65, 8.58], [-5.17, 5.02, 8.63], [-4.63, 8.69, 8.74], [-4.63, 5.97, 10.16], [-0.01, 7.75, 10.26], [-2.59, 5.9, 10.3], [-1.87, 7.81, 10.34], [-4.45, 8.52, 11.76], [-5.18, 10.43, 11.85], [-2.59, 8.58, 11.86], [-7.21, 4.91, 11.95], [-2.03, 7.63, 13.36], [-2.59, 5.86, 13.46], [-5.18, 7.71, 13.47], [-4.45, 5.8, 13.55], [-7.04, 5.08, 14.97], [-2.59, 8.61, 15.06], [-5.18, 5.02, 15.07], [-4.62, 8.69, 15.16], [-4.62, 5.97, 16.57], [-0.0, 7.74, 16.67], [-2.59, 5.89, 16.68], [-1.86, 7.8, 16.76], [-4.45, 8.52, 18.18], [-5.18, 10.43, 18.27], [-2.59, 8.58, 18.28], [-7.21, 4.91, 18.37], [-2.03, 7.63, 19.78], [-2.59, 5.86, 19.88], [-5.18, 7.7, 19.87], [-4.45, 5.8, 19.97], [-7.04, 5.08, 21.38], [-2.6, 8.62, 21.43], [-5.18, 5.03, 21.48], [-4.63, 8.69, 21.56], [-4.62, 5.97, 22.99], [0.01, 7.74, 23.1], [-2.6, 5.93, 23.16], [-1.84, 7.77, 23.19], [-4.44, 8.57, 24.54], [-5.19, 10.41, 24.62], [-2.69, 8.87, 24.38], [-7.21, 4.99, 24.77], [-7.2, 7.71, 6.88], [-7.87, 6.15, 7.33], [-0.15, 2.15, 7.19], [-9.61, 5.84, 7.17], [3.33, 5.06, 8.54], [2.58, 3.21, 8.58], [-5.17, 10.46, 8.63], [0.55, 3.25, 8.74], [-9.81, 5.97, 10.16], [-5.19, 7.75, 10.26], [-7.77, 5.9, 10.3], [-7.05, 7.81, 10.34], [0.73, 3.08, 11.76], [0.0, 4.99, 11.85], [2.59, 3.14, 11.86], [3.15, 4.91, 11.95], [-7.21, 7.63, 13.36], [-7.77, 5.86, 13.46], [0.0, 2.27, 13.47], [-9.63, 5.8, 13.55], [3.32, 5.08, 14.97], [2.6, 3.17, 15.06], [-5.18, 10.46, 15.07], [0.56, 3.25, 15.16], [-9.8, 5.97, 16.57], [-5.18, 7.74, 16.67], [-7.77, 5.89, 16.68], [-7.04, 7.8, 16.76], [0.73, 3.08, 18.18], [0.0, 4.99, 18.27], [2.59, 3.14, 18.28], [3.15, 4.91, 18.37], [-7.21, 7.63, 19.78], [-7.77, 5.86, 19.87], [0.0, 2.27, 19.88], [-9.63, 5.81, 19.97], [3.31, 5.09, 21.4], [2.59, 3.19, 21.47], [-5.19, 10.46, 21.47], [0.55, 3.26, 21.56], [-9.81, 5.99, 22.97], [-5.18, 7.74, 23.09], [-7.78, 5.94, 23.11], [-7.03, 7.8, 23.19], [0.74, 3.12, 24.56], [-0.14, 4.87, 24.51], [2.56, 3.25, 24.6], [3.17, 4.95, 24.77], [-2.02, 2.27, 6.88], [2.5, 6.15, 7.33], [-0.15, 7.59, 7.19], [0.75, 5.84, 7.17], [-1.85, 5.06, 8.54], [-2.6, 3.21, 8.58], [0.01, 5.02, 8.63], [-4.63, 3.25, 8.74], [0.55, 5.97, 10.16], [-0.01, 2.31, 10.26], [2.59, 5.9, 10.3], [-1.87, 2.37, 10.34], [-4.45, 3.08, 11.76], [-5.18, 4.99, 11.85], [-2.59, 3.14, 11.86], [-2.03, 4.91, 11.95], [-2.03, 2.19, 13.36], [2.59, 5.86, 13.46], [0.0, 7.71, 13.47], [0.73, 5.8, 13.55], [-1.86, 5.08, 14.97], [-2.59, 3.17, 15.06], [-0.0, 5.02, 15.07], [-4.62, 3.25, 15.16], [0.56, 5.97, 16.57], [-0.0, 2.3, 16.67], [2.6, 5.89, 16.68], [-1.86, 2.36, 16.76], [-4.45, 3.08, 18.18], [-5.18, 4.99, 18.27], [-2.59, 3.14, 18.28], [-2.03, 4.91, 18.37], [-2.03, 2.19, 19.78], [2.59, 5.86, 19.88], [0.0, 7.71, 19.88], [0.73, 5.81, 19.97], [-1.87, 5.09, 21.4], [-2.59, 3.18, 21.43], [-0.0, 5.03, 21.47], [-4.62, 3.25, 21.58], [0.56, 5.98, 22.99], [0.01, 2.31, 23.08], [2.58, 5.92, 23.14], [-1.85, 2.35, 23.19], [-4.43, 3.12, 24.58], [-5.33, 4.88, 24.56], [-2.68, 3.43, 24.4], [-2.0, 4.98, 24.87], [-4.86, 2.7, 49.12], [-2.18, 7.95, 48.4], [1.08, 4.69, 48.4], [-4.79, 7.89, 47.23], [1.53, 6.86, 47.22], [-7.6, 8.11, 46.33], [-1.5, 7.32, 46.14], [3.05, 4.99, 45.31], [-4.04, 7.14, 45.0], [-6.62, 7.05, 44.3], [1.21, 7.03, 43.3], [1.17, 4.43, 42.62], [-2.06, 7.67, 42.39], [3.72, 4.53, 41.47], [-5.01, 2.71, 41.28], [-6.37, 6.95, 40.54], [0.44, 5.12, 40.36], [-4.14, 7.43, 39.43], [2.99, 5.21, 39.21], [-7.41, 8.07, 38.52], [-4.82, 2.63, 37.47], [-2.2, 7.94, 36.79], [1.03, 4.72, 36.58], [-4.75, 7.85, 35.64], [1.4, 6.95, 35.46], [-7.61, 8.15, 34.72], [-1.47, 7.26, 34.54], [3.12, 4.96, 33.62], [-4.01, 7.16, 33.39], [-6.57, 7.03, 32.71], [1.28, 7.04, 31.66], [1.35, 4.4, 30.87], [-2.01, 7.71, 30.74], [3.65, 4.69, 29.68], [-4.89, 2.58, 29.64], [-5.95, 6.5, 29.32], [0.36, 5.3, 28.74], [-4.11, 7.33, 27.81], [3.04, 5.28, 26.98], [-7.38, 8.13, 26.8], [-2.27, 5.42, 49.12], [-4.77, 5.23, 48.4], [-1.51, 1.97, 48.4], [-7.38, 5.17, 47.23], [-1.06, 4.14, 47.22], [-10.19, 5.39, 46.33], [-4.09, 4.6, 46.14], [0.46, 2.27, 45.31], [-6.63, 4.42, 45.0], [-4.02, 9.77, 44.3], [-1.38, 4.31, 43.3], [-1.42, 1.72, 42.62], [-4.65, 4.95, 42.39], [1.13, 1.81, 41.47], [-2.42, 5.43, 41.28], [-3.78, 9.67, 40.54], [-2.15, 2.4, 40.36], [-6.74, 4.71, 39.43], [0.4, 2.49, 39.21], [-10.0, 5.35, 38.52], [-2.23, 5.35, 37.47], [-4.79, 5.22, 36.79], [-1.56, 2.0, 36.58], [-7.34, 5.13, 35.64], [-1.19, 4.23, 35.46], [-10.2, 5.43, 34.72], [-4.06, 4.54, 34.54], [0.53, 2.24, 33.62], [-6.6, 4.44, 33.39], [-3.98, 9.75, 32.71], [-1.34, 4.3, 31.67], [-1.31, 1.6, 30.85], [-4.61, 4.95, 30.79], [1.16, 1.93, 29.69], [-2.16, 5.17, 29.57], [-3.43, 9.23, 29.26], [-2.17, 2.57, 28.69], [-6.71, 4.63, 27.87], [0.41, 2.58, 27.43], [-10.01, 5.54, 26.88]], "relaxed_positions_A": [[-2.02, 7.71, 6.88], [-2.68, 6.15, 7.33], [-5.33, 7.59, 7.19], [-4.43, 5.84, 7.17], [-7.03, 5.06, 8.54], [-2.6, 8.65, 8.58], [-5.17, 5.02, 8.63], [-4.63, 8.69, 8.74], [-4.63, 5.97, 10.16], [-0.01, 7.75, 10.26], [-2.59, 5.9, 10.3], [-1.87, 7.81, 10.34], [-4.45, 8.52, 11.76], [-5.18, 10.43, 11.85], [-2.59, 8.58, 11.86], [-7.21, 4.91, 11.95], [-2.03, 7.63, 13.36], [-2.59, 5.86, 13.46], [-5.18, 7.71, 13.47], [-4.45, 5.8, 13.55], [-7.04, 5.08, 14.97], [-2.59, 8.61, 15.06], [-5.18, 5.02, 15.07], [-4.62, 8.69, 15.16], [-4.62, 5.97, 16.57], [-0.0, 7.74, 16.67], [-2.59, 5.89, 16.68], [-1.86, 7.8, 16.76], [-4.45, 8.52, 18.18], [-5.18, 10.43, 18.27], [-2.59, 8.58, 18.28], [-7.21, 4.91, 18.37], [-2.03, 7.63, 19.78], [-2.59, 5.86, 19.88], [-5.18, 7.7, 19.88], [-4.45, 5.8, 19.97], [-7.04, 5.08, 21.38], [-2.59, 8.62, 21.45], [-5.18, 5.02, 21.48], [-4.63, 8.69, 21.56], [-4.61, 5.97, 22.99], [0.02, 7.74, 23.1], [-2.6, 5.93, 23.16], [-1.84, 7.77, 23.18], [-4.43, 8.57, 24.53], [-5.19, 10.41, 24.61], [-2.68, 8.86, 24.4], [-7.21, 5.0, 24.78], [-7.2, 7.71, 6.88], [-7.87, 6.15, 7.33], [-0.15, 2.15, 7.19], [-9.61, 5.84, 7.17], [3.33, 5.06, 8.54], [2.58, 3.21, 8.58], [-5.17, 10.46, 8.63], [0.55, 3.25, 8.74], [-9.81, 5.97, 10.16], [-5.19, 7.75, 10.26], [-7.77, 5.9, 10.3], [-7.05, 7.81, 10.34], [0.73, 3.08, 11.76], [0.0, 4.99, 11.85], [2.59, 3.14, 11.86], [3.15, 4.91, 11.95], [-7.21, 7.63, 13.36], [-7.77, 5.86, 13.46], [0.0, 2.27, 13.47], [-9.63, 5.8, 13.55], [3.32, 5.08, 14.97], [2.6, 3.17, 15.06], [-5.18, 10.46, 15.07], [0.56, 3.25, 15.16], [-9.8, 5.97, 16.57], [-5.18, 7.74, 16.67], [-7.77, 5.89, 16.68], [-7.04, 7.8, 16.76], [0.73, 3.08, 18.18], [0.0, 4.99, 18.27], [2.59, 3.14, 18.28], [3.15, 4.91, 18.37], [-7.21, 7.63, 19.78], [-7.77, 5.86, 19.88], [0.0, 2.26, 19.88], [-9.63, 5.8, 19.97], [3.31, 5.09, 21.4], [2.59, 3.18, 21.47], [-5.19, 10.46, 21.48], [0.55, 3.26, 21.56], [-9.8, 5.99, 22.97], [-5.17, 7.74, 23.09], [-7.78, 5.93, 23.11], [-7.03, 7.79, 23.19], [0.74, 3.12, 24.56], [-0.14, 4.89, 24.5], [2.56, 3.24, 24.6], [3.17, 4.94, 24.78], [-2.02, 2.27, 6.88], [2.5, 6.15, 7.33], [-0.15, 7.59, 7.19], [0.75, 5.84, 7.17], [-1.85, 5.06, 8.54], [-2.6, 3.21, 8.58], [0.01, 5.02, 8.63], [-4.63, 3.25, 8.74], [0.55, 5.97, 10.16], [-0.01, 2.31, 10.26], [2.59, 5.9, 10.3], [-1.87, 2.37, 10.34], [-4.45, 3.08, 11.76], [-5.18, 4.99, 11.85], [-2.59, 3.14, 11.86], [-2.03, 4.91, 11.95], [-2.03, 2.19, 13.36], [2.59, 5.86, 13.46], [0.0, 7.71, 13.47], [0.73, 5.8, 13.55], [-1.86, 5.08, 14.97], [-2.59, 3.17, 15.06], [-0.0, 5.02, 15.07], [-4.62, 3.25, 15.16], [0.56, 5.97, 16.57], [-0.0, 2.3, 16.67], [2.6, 5.89, 16.68], [-1.86, 2.36, 16.76], [-4.45, 3.08, 18.18], [-5.18, 4.99, 18.27], [-2.59, 3.14, 18.28], [-2.03, 4.91, 18.37], [-2.03, 2.19, 19.78], [2.59, 5.86, 19.88], [0.0, 7.71, 19.88], [0.73, 5.81, 19.97], [-1.86, 5.09, 21.4], [-2.59, 3.18, 21.45], [-0.0, 5.03, 21.47], [-4.62, 3.25, 21.57], [0.57, 5.98, 22.98], [0.01, 2.31, 23.09], [2.59, 5.92, 23.15], [-1.85, 2.35, 23.19], [-4.43, 3.13, 24.58], [-5.32, 4.89, 24.56], [-2.68, 3.43, 24.43], [-2.01, 4.99, 24.87], [-4.87, 2.74, 49.14], [-2.19, 7.98, 48.42], [1.06, 4.73, 48.42], [-4.8, 7.92, 47.26], [1.51, 6.9, 47.24], [-7.62, 8.15, 46.36], [-1.52, 7.35, 46.16], [3.04, 5.03, 45.33], [-4.06, 7.18, 45.03], [-6.63, 7.08, 44.33], [1.19, 7.07, 43.33], [1.15, 4.47, 42.64], [-2.07, 7.71, 42.42], [3.71, 4.57, 41.5], [-5.03, 2.75, 41.31], [-6.39, 6.99, 40.56], [0.43, 5.16, 40.39], [-4.16, 7.46, 39.46], [2.98, 5.25, 39.24], [-7.42, 8.11, 38.55], [-4.84, 2.67, 37.5], [-2.21, 7.98, 36.82], [1.02, 4.76, 36.61], [-4.76, 7.89, 35.67], [1.39, 6.99, 35.48], [-7.62, 8.19, 34.75], [-1.48, 7.3, 34.56], [3.1, 5.0, 33.64], [-4.03, 7.2, 33.42], [-6.58, 7.07, 32.74], [1.27, 7.05, 31.68], [1.36, 4.41, 30.9], [-2.02, 7.72, 30.78], [3.64, 4.71, 29.69], [-4.9, 2.6, 29.67], [-5.95, 6.51, 29.32], [0.35, 5.31, 28.78], [-4.1, 7.33, 27.81], [3.06, 5.25, 26.98], [-7.37, 8.11, 26.81], [-2.28, 5.45, 49.14], [-4.78, 5.26, 48.42], [-1.53, 2.01, 48.42], [-7.4, 5.2, 47.26], [-1.08, 4.18, 47.24], [-10.21, 5.43, 46.36], [-4.11, 4.63, 46.16], [0.45, 2.31, 45.33], [-6.65, 4.46, 45.03], [-4.04, 9.8, 44.33], [-1.4, 4.35, 43.33], [-1.44, 1.75, 42.64], [-4.66, 4.99, 42.42], [1.12, 1.85, 41.5], [-2.43, 5.47, 41.31], [-3.8, 9.71, 40.56], [-2.16, 2.44, 40.39], [-6.75, 4.74, 39.46], [0.39, 2.53, 39.24], [-10.01, 5.39, 38.55], [-2.25, 5.39, 37.5], [-4.8, 5.26, 36.82], [-1.57, 2.04, 36.61], [-7.35, 5.17, 35.67], [-1.21, 4.27, 35.48], [-10.21, 5.47, 34.75], [-4.07, 4.58, 34.56], [0.51, 2.28, 33.64], [-6.62, 4.48, 33.42], [-3.99, 9.79, 32.74], [-1.35, 4.32, 31.69], [-1.31, 1.62, 30.89], [-4.65, 4.97, 30.82], [1.15, 1.95, 29.72], [-2.16, 5.18, 29.59], [-3.43, 9.23, 29.27], [-2.17, 2.59, 28.74], [-6.7, 4.63, 27.87], [0.42, 2.58, 27.45], [-9.99, 5.53, 26.87]], "largest_force_eV_per_A": 0.036}, "run_times": ["structure search with the learned potential PET-MAD and D3 (224 atoms): 682 s on 16 vCPUs (AMD EPYC).", "r²SCAN+rVV10 potentials and edges of a bulk crystal in our DFT code, 2 runs (16 to 20 atoms): 6 to 10 s each on 16 vCPUs (AMD EPYC).", "HSE06 band edges of a bulk crystal in our DFT code, 2 runs (16 to 20 atoms): 16 to 18 s each on 16 vCPUs (AMD EPYC).", "r²SCAN+rVV10 relaxation of a slab in our DFT code, 5 runs (80 to 224 atoms): 88 to 622 s each on 16 vCPUs (AMD EPYC, Intel Xeon).", "r²SCAN+rVV10 single point of a slab in our DFT code, 5 runs (80 to 224 atoms): 81 to 397 s each on 16 vCPUs (AMD EPYC, Intel Xeon)."]}